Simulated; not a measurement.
{"formula": "Y2Pt5Ga4", "space_group": "Fmmm", "property": "plasma frequency and Fermi velocity", "method": {"name": "r²SCAN", "program": "The DFT code and BoltzTraP2 26.3.1", "known_error": "In our tests on 28 metals, its plasma frequencies missed the measured ones by 13% in the median and were mostly too high, most of all in the magnets Fe and FeSn, at 1.7 and 2.6 times the measured."}, "notes": ["BoltzTraP2 interpolated the bands from 1197 irreducible k-points. The sums over the Fermi surface are at 300 K, without spin–orbit coupling. The plasma frequency is Drude's, unscreened. All electrons are taken to have one mean free path λ, which isn't calculated. Correlations that make electrons heavier are left out."], "values": {"plasma_frequency_eV": 4.05, "rms_fermi_velocity_1e5_m_per_s": 5.39, "resistivity_times_mean_free_path_1e-16_ohm_m2": 17.5, "lowest_plasma_frequency_eV": 2.51, "highest_plasma_frequency_eV": 5.98, "resistivity_times_mean_free_path_along_best_axis_1e-16_ohm_m2": 8.98, "resistivity_times_mean_free_path_along_worst_axis_1e-16_ohm_m2": 34.6}, "structure": {"cell": {"a": 5.568, "b": 9.423, "c": 15.458}, "sites": [["Y", "8i", 0, 0, 0.3755], ["Pt", "4a", 0, 0, 0], ["Pt", "8e", 0.25, 0.25, 0], ["Pt", "8f", 0.25, 0.25, 0.25], ["Ga", "16m", 0, 0.1555, 0.1309]], "relaxed_in": "r²SCAN", "starting_structure": "a guess, made by putting other elements into a known structure and scaling its cell"}, "ground_state": {"method": "r²SCAN", "program": "dft", "energy_above_hull_meV_per_atom": 110, "magnetic_order": "none"}, "notes_on_the_results": {"notes": ["The plasma frequency is 5.98 eV along c, 2.67 along a and 2.51 along b, with a root mean square of 4.05. On their own k-mesh, these sums have 0.40 states per eV and atom at the Fermi level.", "The resistivity times λ is 8.98 × 10⁻¹⁶ Ω m² along c, 31.9 along a and 34.6 along b, with a harmonic mean of 17.5."]}, "run_times": {"this_property": ["r²SCAN single point with band energies, 7 runs (11 atoms, 245 k-points): from 9 s (bands at 72 k-points) to 38 s (bands at 1,197 k-points) on 16 vCPUs, summing to 2.7 min.", "BoltzTraP2, band interpolation and Boltzmann transport, 4 runs (11 atoms, 7 bands): from 3 s (72 irreducible k-points) to 11 s (1,197 irreducible k-points) on 4 vCPUs (AMD EPYC), summing to 21 s.", "Together these used 44 vCPU-minutes."]}}